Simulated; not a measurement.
{"material": "Fd-3m ZnGa₂O₄(110) on F-43m GaAs(110)", "family": "junctions of semiconductors and insulators", "design": {"substrate": "GaAs", "film": "ZnGa2O4", "fit": 1}, "method": "One abrupt interface between two stoichiometric slabs in vacuum, at 0 K, with the film strained to the substrate. Indices are on the axes of each space group's standard setting. Each crystal was relaxed beforehand in r²SCAN+rVV10 in VASP. The learned potential PET-MAD ranked its faces and endings, and with D3 chose the arrangement, and but for magnetic metals and some other magnets set the film's thinning and inner displacements and each slab's far face, which DFT holds as they are. r²SCAN+rVV10 in our DFT code (PAW, 480 eV, dipole correction) relaxed up to 6 Å on each side of the interface, and the same atoms of each slab alone, for up to three pairs of endings. The values are those of the pair with the highest work of separation less the cost of its two cuts, which is the potential's less what the bare slabs gain in DFT. Band edges are those of the unstrained bulk crystals in HSE06, plus any spin–orbit shift from r²SCAN in VASP, lined up by the atoms' potentials in each slab's middle, and followed to the interface along any field there.", "check_against_measurements": {"summary": "The valence offsets were compared with published measurements on 103 pairs, whatever face was measured, and the conduction offsets on 40, many of them derived from measured gaps. They were 0.91 and 0.93 eV off (root mean square). Half of the valence offsets were within 0.38 eV, but 19 missed by over 1 eV, and the worst by 3.9 eV. Sorted afterwards, those with a face that is said to be made neutral by a partly filled plane, or with a warning of a field, did no better than predicting no change, and those with a gap of over 6 eV were about 1.2 eV off. The work and the dipole are unchecked. About a fifth of the library was added after this comparison: most of its magnets, ordered alloys and semimetals, every crystal of over 24 atoms, and those with Pr, Nd or a noble gas.", "properties": {"valence offset": {"bar": "missed, with a mean error in a change of 0.92 eV, against a bar of 0.35 and 1.76 for predicting no change", "least_change_taken_as_resolved": "0.95 eV"}, "conduction offset": {"bar": "missed, with a mean error in a change of 0.70 eV, against a bar of 0.35 and 1.42 for predicting no change", "least_change_taken_as_resolved": "0.95 eV"}}}, "known_limit": "Our DFT code often warns that a k-mesh, which is shifted off Γ, lacks the crystal's symmetry. For 107 bulk crystals with that warning, the HSE06 gaps were within 0.1 eV of VASP's. Its effect on the slabs is untested.", "warnings": ["Nothing tests how far the two crystals would react in time, or whether this interface could be grown. Other faces, endings or oxygen contents can give very different values."], "caution": "Some of these results are doubtful; see the notes after them.", "substrate": {"formula": "GaAs", "space_group": "F-43m", "lattice_lengths_A": [5.65, 5.65, 5.65], "face": "(110)", "cells_in_the_ending": 1, "outer_planes_before_relaxing": "GaAs, GaAs at 2.0 Å", "on_the_relaxed_bare_face": "each element's outermost atom lies at a depth of 0.0 Å for As and 0.7 Å for Ga", "hse06_gap_eV": 1.31, "r2scan_rvv10_gap_without_spin_orbit_coupling_eV": 1.02, "spin_orbit_coupling_included": true, "bare_ionisation_energy_eV": 5.17, "bare_electron_affinity_eV": 3.86}, "film": {"formula": "ZnGa2O4", "space_group": "Fd-3m", "lattice_lengths_A": [8.322, 8.322, 8.322], "face": "(110)", "cells_in_the_ending": 1, "outer_planes_before_relaxing": "GaO₂, Zn₂Ga₂O₄ at 1.6 Å, Ga₂O₄ at 3.1 Å (the cut goes through a plane of Ga₂O₄, and leaves it partly filled, with GaO₂)", "on_the_relaxed_bare_face": "each element's outermost atom lies at a depth of 0.0 Å for O, 0.5 Å for Ga and 1.5 Å for Zn", "note": "The lattice lengths are the unstrained crystal's, and the bare levels the strained film's.", "hse06_gap_eV": 4.42, "r2scan_rvv10_gap_without_spin_orbit_coupling_eV": 3.2, "spin_orbit_coupling_included": true, "bare_ionisation_energy_eV": 8.59, "bare_electron_affinity_eV": 4.17}, "fit": "1 cell of ZnGa₂O₄(110) on 2 of GaAs(110), with [1-10] along [001], in 45.1 Å² and 146 atoms; the film is strained by −4.0% and −4.0% in the plane and +3.6% along its normal", "values": {"valence_offset_eV": -3.28, "conduction_offset_eV": -0.16, "work_of_separation_J_per_m2": 1.19, "shortest_distance_across_A": 1.94, "interface_dipole_eV": 0.14, "alignment": "staggered (type II), with the lower conduction edge in ZnGa₂O₄ and the higher valence edge in GaAs"}, "standard_errors": {}, "definitions": {"valence_offset_eV": "The film's valence edge less the substrate's.", "conduction_offset_eV": "The film's conduction edge less the substrate's.", "work_of_separation_J_per_m2": "The energy to part the interface into two relaxed slabs, with the film still strained.", "shortest_distance_across_A": "The shortest distance between an atom of the substrate and one of the film.", "interface_dipole_eV": "How far joining raises the film's levels against the substrate's, from where a common vacuum level puts them."}, "search": ["the learned potential PET-MAD, with D3's dispersion, relaxed 32 placings, and has a work of separation of 1.17 J/m² for this one", "GaAs ends, before relaxing and in one cell of its face, in GaAs, GaAs at 2.0 Å", "ZnGa₂O₄ ends, before relaxing and in one cell of its face, in GaO₂, Zn₂Ga₂O₄ at 1.6 Å, Ga₂O₄ at 3.1 Å (the cut goes through a plane of Ga₂O₄, and leaves it partly filled, with GaO₂)"], "other_endings": [], "bonding": "shortest distance across 1.94 Å (O–Ga, the film's atom first); contacts within 1.17 times their covalent radii and 0.7 Å of both atoms' shortest: O–Ga 4.4 per nm² at 1.94–2.06 Å, Zn–As 2.2 per nm² at 2.77 Å", "structure": {"cell_A": [[0.0, 5.65, 0.0], [-7.99, 0.0, 0.0], [0.0, 0.0, 60.48]], "symbols": "Ga As Ga As Ga As Ga As Ga As Ga As Ga As Ga As Ga As Ga As Ga As Ga As Ga As Ga As Ga As Ga As Ga As Ga As Ga As Ga As Ga As Ga As Ga As Ga As O Ga O Zn Zn Ga Ga O O O O O O Ga Ga O O Zn Zn Ga Ga O O O O O O Ga Ga O O Zn Zn Ga Ga O O O O O O Ga Ga O O Zn Zn Ga Ga O O O O O O Ga Ga O O Zn Zn Ga Ga O O O O O O Ga Ga O O Zn Zn Ga Ga O O O O O O Ga Ga O O Zn Zn Ga Ga O O O O O Ga O", "substrate_atoms": 48, "positions_from_the_learned_potential_A": [[-2.0, 2.42, 8.28], [-4.0, 1.23, 7.61], [-4.0, 0.01, 9.76], [-2.0, 4.25, 9.86], [-2.0, 2.81, 11.86], [-4.0, 1.39, 11.83], [-3.99, 0.0, 13.84], [-2.0, 4.24, 13.84], [-2.0, 2.82, 15.84], [-3.99, 1.41, 15.84], [-3.99, 0.0, 17.84], [-2.0, 4.24, 17.84], [-2.0, 2.82, 19.83], [-3.99, 1.41, 19.83], [-3.99, 0.0, 21.83], [-2.0, 4.24, 21.83], [-2.0, 2.82, 23.83], [-3.99, 1.41, 23.83], [-4.0, 5.65, 25.83], [-2.0, 4.23, 25.81], [-2.0, 2.87, 27.85], [-3.98, 1.41, 27.79], [-3.93, 5.48, 29.67], [-2.02, 3.99, 29.99], [-6.0, 2.42, 8.28], [-0.01, 1.23, 7.61], [-0.0, 0.01, 9.76], [-6.0, 4.25, 9.86], [-5.99, 2.81, 11.86], [-0.0, 1.39, 11.83], [-7.99, 0.0, 13.84], [-5.99, 4.24, 13.84], [-5.99, 2.82, 15.84], [0.0, 1.41, 15.84], [0.0, 0.0, 17.84], [-5.99, 4.24, 17.84], [-5.99, 2.82, 19.83], [-7.99, 1.41, 19.83], [-7.99, 0.0, 21.83], [-5.99, 4.24, 21.83], [-5.99, 2.82, 23.83], [0.0, 1.41, 23.83], [-7.99, 5.65, 25.83], [-5.99, 4.22, 25.85], [-5.97, 2.82, 27.89], [-0.01, 1.43, 27.8], [-0.17, 5.45, 29.6], [-5.99, 4.12, 29.98], [-4.58, 1.0, 52.87], [-6.25, 0.98, 52.39], [-0.13, 0.98, 52.41], [-3.4, 0.98, 51.39], [-5.36, 3.8, 50.79], [-0.43, 5.31, 50.98], [-0.43, 2.29, 50.97], [-6.45, 2.32, 51.01], [-2.24, 2.47, 51.0], [-6.45, 5.28, 51.02], [-2.24, 5.14, 51.01], [-0.21, 0.97, 49.58], [-0.36, 3.8, 49.77], [-2.34, 3.8, 49.64], [-6.29, 0.98, 49.46], [-4.39, 0.98, 49.4], [-4.23, 3.8, 49.33], [-7.42, 3.8, 48.02], [-1.28, 0.98, 47.96], [-4.27, 2.37, 48.0], [-4.27, 5.23, 48.0], [-2.35, 5.06, 48.01], [-6.24, 5.32, 47.99], [-2.35, 2.54, 48.01], [-6.24, 2.27, 47.99], [-4.23, 3.8, 46.64], [-4.37, 0.98, 46.64], [-6.3, 0.98, 46.48], [-2.3, 3.8, 46.48], [-0.37, 3.8, 46.33], [-0.23, 0.98, 46.33], [-3.38, 0.97, 44.96], [-5.22, 3.8, 44.96], [-0.3, 5.21, 44.96], [-0.3, 2.39, 44.96], [-6.35, 2.25, 44.96], [-2.25, 2.52, 44.96], [-6.35, 5.35, 44.96], [-2.24, 5.08, 44.96], [-0.24, 0.98, 43.59], [-0.37, 3.8, 43.59], [-2.3, 3.8, 43.44], [-6.3, 0.98, 43.44], [-4.37, 0.98, 43.28], [-4.23, 3.8, 43.28], [-7.37, 3.8, 41.91], [-1.22, 0.98, 41.91], [-4.3, 2.39, 41.91], [-4.3, 5.21, 41.91], [-2.35, 5.08, 41.91], [-6.24, 5.34, 41.91], [-2.36, 2.52, 41.91], [-6.24, 2.25, 41.91], [-4.23, 3.8, 40.54], [-4.37, 0.98, 40.54], [-6.3, 0.98, 40.39], [-2.3, 3.8, 40.39], [-0.37, 3.8, 40.23], [-0.23, 0.98, 40.23], [-3.38, 0.97, 38.87], [-5.22, 3.8, 38.87], [-0.3, 5.21, 38.87], [-0.3, 2.39, 38.87], [-6.35, 2.25, 38.86], [-2.25, 2.52, 38.86], [-6.35, 5.35, 38.87], [-2.24, 5.08, 38.87], [-0.24, 0.98, 37.5], [-0.37, 3.8, 37.5], [-2.3, 3.8, 37.34], [-6.3, 0.98, 37.34], [-4.37, 0.98, 37.19], [-4.23, 3.8, 37.19], [-7.39, 3.8, 35.84], [-1.29, 0.97, 35.89], [-4.29, 2.39, 35.83], [-4.29, 5.21, 35.82], [-2.36, 5.06, 35.8], [-6.24, 5.33, 35.84], [-2.36, 2.54, 35.8], [-6.24, 2.27, 35.83], [-4.26, 3.79, 34.39], [-4.38, 0.98, 34.45], [-6.3, 0.97, 34.4], [-2.34, 3.79, 34.23], [-0.32, 3.78, 34.09], [-0.21, 0.98, 34.23], [-3.32, 0.97, 32.79], [-5.26, 3.77, 32.73], [-0.37, 5.27, 32.91], [-0.39, 2.31, 32.86], [-6.43, 2.26, 32.79], [-2.19, 2.48, 32.84], [-6.39, 5.31, 32.88], [-2.19, 5.11, 32.86], [-0.08, 0.88, 31.34], [-6.15, 0.91, 31.46], [-4.37, 0.99, 31.14]], "relaxed_positions_A": [[-2.0, 2.42, 8.28], [-4.0, 1.23, 7.61], [-4.0, 0.01, 9.76], [-2.0, 4.25, 9.86], [-2.0, 2.81, 11.86], [-4.0, 1.39, 11.83], [-3.99, 0.0, 13.84], [-2.0, 4.24, 13.84], [-2.0, 2.82, 15.84], [-3.99, 1.41, 15.84], [-3.99, 0.0, 17.84], [-2.0, 4.24, 17.84], [-2.0, 2.82, 19.83], [-3.99, 1.41, 19.83], [-3.99, 0.0, 21.83], [-2.0, 4.24, 21.83], [-2.0, 2.82, 23.83], [-3.99, 1.41, 23.83], [-3.99, 5.64, 25.81], [-1.99, 4.23, 25.83], [-1.98, 2.86, 27.88], [-3.94, 1.39, 27.8], [-3.91, 5.49, 29.68], [-2.0, 3.99, 30.03], [-6.0, 2.42, 8.28], [-0.01, 1.23, 7.61], [-0.0, 0.01, 9.76], [-6.0, 4.25, 9.86], [-5.99, 2.81, 11.86], [-0.0, 1.39, 11.83], [-7.99, 0.0, 13.84], [-5.99, 4.24, 13.84], [-5.99, 2.82, 15.84], [0.0, 1.41, 15.84], [0.0, 0.0, 17.84], [-5.99, 4.24, 17.84], [-5.99, 2.82, 19.83], [-7.99, 1.41, 19.83], [-7.99, 0.0, 21.83], [-5.99, 4.24, 21.83], [-5.99, 2.82, 23.83], [0.0, 1.41, 23.83], [-7.98, 5.64, 25.82], [-5.98, 4.22, 25.86], [-5.94, 2.79, 27.87], [0.02, 1.42, 27.81], [-0.17, 5.46, 29.6], [-5.96, 4.12, 29.99], [-4.61, 1.01, 52.86], [-6.28, 0.99, 52.38], [-0.16, 0.99, 52.4], [-3.42, 0.99, 51.38], [-5.38, 3.81, 50.78], [-0.46, 5.32, 50.97], [-0.46, 2.3, 50.96], [-6.48, 2.32, 51.0], [-2.27, 2.48, 50.99], [-6.47, 5.29, 51.01], [-2.27, 5.14, 50.99], [-0.23, 0.98, 49.57], [-0.39, 3.81, 49.75], [-2.36, 3.81, 49.63], [-6.32, 0.98, 49.44], [-4.42, 0.98, 49.39], [-4.25, 3.81, 49.32], [-7.44, 3.81, 48.01], [-1.31, 0.98, 47.95], [-4.3, 2.38, 47.99], [-4.3, 5.24, 47.99], [-2.38, 5.07, 48.0], [-6.27, 5.33, 47.98], [-2.38, 2.55, 48.0], [-6.27, 2.28, 47.98], [-4.26, 3.81, 46.63], [-4.39, 0.98, 46.63], [-6.32, 0.98, 46.47], [-2.33, 3.81, 46.47], [-0.4, 3.81, 46.32], [-0.26, 0.98, 46.32], [-3.4, 0.98, 44.95], [-5.24, 3.81, 44.95], [-0.33, 5.22, 44.95], [-0.33, 2.4, 44.95], [-6.38, 2.26, 44.95], [-2.27, 2.53, 44.95], [-6.38, 5.36, 44.95], [-2.27, 5.08, 44.95], [-0.26, 0.98, 43.58], [-0.4, 3.81, 43.58], [-2.33, 3.81, 43.43], [-6.32, 0.98, 43.42], [-4.39, 0.98, 43.27], [-4.26, 3.81, 43.27], [-7.4, 3.81, 41.9], [-1.25, 0.99, 41.9], [-4.32, 2.4, 41.9], [-4.32, 5.22, 41.9], [-2.38, 5.09, 41.9], [-6.27, 5.35, 41.9], [-2.38, 2.53, 41.9], [-6.26, 2.26, 41.9], [-4.26, 3.81, 40.53], [-4.39, 0.98, 40.53], [-6.32, 0.98, 40.38], [-2.33, 3.81, 40.38], [-0.4, 3.81, 40.22], [-0.26, 0.98, 40.22], [-3.4, 0.98, 38.85], [-5.24, 3.81, 38.85], [-0.33, 5.22, 38.85], [-0.33, 2.4, 38.85], [-6.38, 2.26, 38.85], [-2.27, 2.53, 38.85], [-6.38, 5.36, 38.85], [-2.27, 5.08, 38.85], [-0.26, 0.98, 37.49], [-0.4, 3.81, 37.49], [-2.33, 3.81, 37.33], [-6.32, 0.98, 37.33], [-4.39, 0.98, 37.18], [-4.26, 3.81, 37.18], [-7.41, 3.81, 35.81], [-1.31, 0.98, 35.85], [-4.31, 2.4, 35.81], [-4.32, 5.21, 35.8], [-2.39, 5.07, 35.81], [-6.26, 5.34, 35.85], [-2.39, 2.55, 35.81], [-6.26, 2.28, 35.84], [-4.3, 3.8, 34.39], [-4.4, 0.99, 34.45], [-6.32, 0.99, 34.38], [-2.37, 3.8, 34.21], [-0.35, 3.79, 34.08], [-0.24, 0.99, 34.22], [-3.36, 0.99, 32.76], [-5.26, 3.78, 32.65], [-0.39, 5.28, 32.89], [-0.4, 2.33, 32.83], [-6.44, 2.27, 32.81], [-2.21, 2.48, 32.86], [-6.41, 5.31, 32.89], [-2.22, 5.14, 32.88], [-0.1, 0.91, 31.35], [-6.17, 0.92, 31.47], [-4.4, 1.03, 31.12]], "largest_force_eV_per_A": 0.075}, "notes_on_the_results": {"warnings": ["ZnGa₂O₄'s bare levels, and so the dipole, are those of its partly filled plane, and may be far from a real surface's. So may the line-up, where the crystals hardly bond."]}, "run_times": ["structure search with the learned potential PET-MAD and D3 (146 atoms): 340 s on 16 vCPUs (AMD EPYC).", "r²SCAN+rVV10 potentials and edges of a bulk crystal in our DFT code, 2 runs (2 to 14 atoms): 4 to 9 s each on 16 vCPUs (AMD EPYC, Intel Xeon).", "HSE06 band edges of a bulk crystal in our DFT code, 2 runs (2 to 14 atoms): 11 to 18 s each on 16 vCPUs (Intel Xeon).", "r²SCAN+rVV10 relaxation of a slab in our DFT code, 3 runs (48 to 146 atoms): 29 to 483 s each on 16 vCPUs (AMD EPYC).", "r²SCAN+rVV10 single point of a slab in our DFT code, 3 runs (48 to 146 atoms): 45 to 336 s each on 16 vCPUs (AMD EPYC, Intel Xeon)."]}